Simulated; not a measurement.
{"reaction": "Sc(MeCp)3 + HI → Sc(MeCp)2I + MeCpH", "what": "Protolysis in the gas: the I of HI takes the place of MeCp on Sc, and that leaves with its H.", "abbreviations": {"MeCpH": "1-methylcyclopentadiene, C6H8", "MeCp": "methylcyclopentadienyl, C6H7"}, "about": "One reaction of two uncharged molecules in the gas. The first is a precursor for atomic layer or chemical vapour deposition, a fragment of one or the product of its earlier exchanges, and the other a co-reactant, etchant, by-product or radical that it may meet. Such reactions run where doses overlap, and are only analogues of those on a surface. The reaction was listed by rule, so the same pair may react faster in another way, and its molecules may never have been made. Each is taken as a monomer, though some, such as BH3 and many of Al's, dimerise. Formulas show which atoms are joined, and no multiple bonds.", "method": {"program": "PySCF 2.15.1, in Gaussian basis sets with density fitting. Elements beyond Kr have scalar-relativistic core potentials, and lighter ones no relativity.", "search": "The learned potential OrbMol-v2 searched each molecule's shapes, conformers and spins. It sought the path from random guesses with the bonds half made, and by drawing the free molecules together, and followed each saddle down on both sides. Isomers of one complex are taken to interconvert freely.", "structures": "The lowest few forms of each molecule and the lowest path's saddles were relaxed in ωB97X-D3(BJ), in def2-TZVP with def2-SVP on C and H. So were that path's intermediates, and the reactants' complex and the deepest one where the potential binds them by over 34 kJ/mol, in one whole spin. That functional also gave the harmonic vibrations (by finite differences), the dipoles, the Mayer bond orders and the Hirshfeld charges, whose free atoms are spherical, spin-restricted Hartree–Fock ones.", "energies": "Single points on those structures in def2-TZVPD, with no counterpoise correction. ωB97M-V is the main method, and each molecule has the spin that is lowest in it. Open shells are unrestricted, and so is a singlet saddle, pair's complex or molecule with a partly filled d shell, where ωB97X-D3(BJ) finds that lower. Those states were tested for stability only in that functional, from which the others start. The d⁰ molecules of Cr, Ru and Os were tested too, unless a doubt says otherwise, but are taken as open shells only where all four functionals prefer that by 8 kJ/mol or more, since exact exchange favours it. Other singlet molecules are restricted and untested. r²SCAN has no exact exchange, and usually puts barriers too low. Spin–orbit coupling is left out, but for the levels of free O, OH and halogen atoms, which are from separate first-order PBE0 runs in our DFT code.", "thermal_terms": "Ideal gases at 1 bar, of rigid rotors with unscaled harmonic vibrations, each in one conformer. The entropy of modes under about 100 cm⁻¹ is damped by Grimme's formula. All the methods share these terms.", "rates": "Transition-state theory from the free reactants over each saddle, with Eckart's tunnelling. That is in series with their meeting, as hard spheres 5 Å across, and with the products' parting, by detailed balance with such a meeting (or for a single product, with its falling apart at kT/h). They're forward rates, in the limit of high pressure, with any complex in a steady state. An error of 10 kJ/mol changes one eightfold at 300 °C. The shared entropies' error can be tenfold too, and isn't in the spread."}, "known_errors": ["Against measurements on small molecules, ωB97M-V missed three of our five marks. Its reaction enthalpies are off by 7 kJ/mol on average (8%) in 27 cases with no transition metal, which passed, and by 20 (24%) in 14 with one, which missed. Its 16 rates of abstraction are off threefold on average, which passed. Its 12 other rates are off twentyfold, and their changes between like cases by 106%, which missed. The worst are its only two of transition metals: Ti(NMe2)4 with NH3 is ten million times too slow, for no known reason, and Fe(CO)4 with H2, which changes spin, 20,000 times too fast. Its 20 activation energies are off by 7 kJ/mol (42%), which missed. In that order CCSD(T), which lacks that Ti case, is off by 6%, 16%, elevenfold, eightfold and 21%. Four more cases have no calculated rate. Nearly all the rates are of silanes and germanes, and none is of Mo, W, Ru, Rh or Ir, nor of an exchange between centres, a silylation, an addition to an oxo or a transfer of O.", "In 47 random cases with a rate, most of them small, a separate search from other random starts gave one over ten times higher in 1 (2%), by 300,000 times, and over ten times lower in 2.", "DFT refines only the potential's lowest saddle for a stage, unless that fails. "], "molecules": {"Sc(MeCp)3": {"spin": "singlet", "reacting_bonds": ["Sc–C 2.50 Å, order 0.35; summed over that group's 5 donor atoms, 1.63"], "charges_e": ["Sc +0.42"], "dipole_D": 0.89, "symmetry_number": 3}, "HI": {"spin": "singlet", "reacting_bonds": ["H–I 1.61 Å, order 0.99"], "dipole_D": 0.51, "symmetry_number": 1}, "Sc(MeCp)2I": {"spin": "singlet", "reacting_bonds": ["Sc–I 2.74 Å, order 0.95"], "charges_e": ["Sc +0.39"], "dipole_D": 4.06, "symmetry_number": 2}, "MeCpH": {"spin": "singlet", "reacting_bonds": ["H–C 1.11 Å, order 0.92"], "dipole_D": 0.74, "symmetry_number": 1}}, "reaction_enthalpy_at_298_K_kJ_mol": {"ωB97M-V": -100.8, "PW6B95-D3(BJ)": -90.8, "PBE0-D3(BJ)": -108.8, "r²SCAN-D4": -100.6, "range": "18.0 kJ/mol, 18% of their mean size", "signs": "agree"}, "of_which_zero_point_kJ_mol": 11.4, "reaction_entropy_at_298_K_J_mol_K": 48.4, "ωB97M-V_reaction_free_energy_at_1_bar_kJ_mol": {"100 °C": -119.0, "200 °C": -123.7, "300 °C": -128.2, "400 °C": -132.5}, "paths": [{"whole_spin": "singlet", "tries": 232, "path": "The lowest found. A lower one may exist.", "stages": [{"imaginary_mode_cm-1": "81i", "enthalpy_over_the_free_reactants_at_298_K_kJ_mol": {"ωB97M-V": 10.2, "PW6B95-D3(BJ)": 2.2, "PBE0-D3(BJ)": -10.3, "r²SCAN-D4": -9.9, "range": "20.5 kJ/mol, 252% of their mean size", "signs": "differ"}, "of_which_zero_point_kJ_mol": 2.4, "entropy_at_298_K_J_mol_K": -155.6, "parting": ["Sc–C 2.47 Å, order 0.40; summed over that group's 5 donor atoms, 0.96", "H–I 1.68 Å, order 0.73"], "forming": ["Sc–I 3.49 Å, order 0.22", "H–C 1.92 Å, order 0.14"], "charge_on_the_first_reactants_atoms_e": -0.05, "structure_Å": "Sc 0.00 0.00 0.00; C 2.01 2.88 0.34; H 2.87 2.26 0.03; H 2.20 3.90 -0.01; H 1.98 2.90 1.44; C 0.72 2.35 -0.24; C 0.54 1.86 -1.56; H 1.32 1.74 -2.31; C -0.83 1.56 -1.74; H -1.28 1.16 -2.65; C -1.51 1.86 -0.53; H -2.57 1.72 -0.34; C -0.55 2.36 0.38; H -0.76 2.70 1.40; C 1.30 -3.73 -2.03; H 2.15 -3.58 -1.33; H 1.10 -4.81 -2.08; H 1.64 -3.39 -3.02; C 0.07 -2.99 -1.58; C -0.92 -3.50 -0.75; H -0.90 -4.49 -0.28; C -1.93 -2.52 -0.59; H -2.85 -2.64 -0.01; C -1.58 -1.38 -1.32; H -2.27 -0.58 -1.58; C -0.29 -1.63 -1.93; H 0.04 -1.14 -2.85; C -1.91 0.13 2.92; H -2.00 1.23 2.90; H -2.04 -0.19 3.97; H -2.76 -0.28 2.35; C -0.59 -0.33 2.37; C -0.32 -1.62 1.84; H -1.04 -2.43 1.74; C 1.04 -1.67 1.45; H 1.54 -2.52 0.99; C 1.63 -0.41 1.77; H 2.66 -0.13 1.60; C 0.63 0.39 2.35; H 0.76 1.41 2.71; I 3.11 -0.59 -1.46; H 1.51 -1.11 -1.52"}], "lowest_complexes_found": [{"what": "the products' complex", "enthalpy_over_the_free_reactants_at_298_K_kJ_mol": {"ωB97M-V": -148.0, "PW6B95-D3(BJ)": -142.7, "PBE0-D3(BJ)": -152.3, "r²SCAN-D4": -143.4, "range": "9.6 kJ/mol, 7% of their mean size", "signs": "agree"}, "entropy_at_298_K_J_mol_K": -136.1, "parting": ["Sc–C 2.92 Å, order 0.18; summed over that group's 5 donor atoms, 0.31", "H–I 4.39 Å, order 0.00"], "forming": ["Sc–I 2.78 Å, order 0.90", "H–C 1.11 Å, order 0.91"], "charge_on_the_first_reactants_atoms_e": 0.24}]}], "rates": {"°C": [100, 200, 300, 400], "log10_rate_constant_cm3_per_molecule_and_s": {"ωB97M-V": [-16.0, -15.6, -15.3, -15.0], "PW6B95-D3(BJ)": [-14.9, -14.7, -14.5, -14.4], "PBE0-D3(BJ)": [-13.2, -13.3, -13.4, -13.4], "r²SCAN-D4": [-13.2, -13.4, -13.4, -13.5], "range": [2.8, 2.3, 1.9, 1.6]}, "ωB97M-V_log10_chance_per_collision": [-6.4, -6.0, -5.7, -5.5], "ωB97M-V_limited_at_300_°C_by": "a saddle", "ωB97M-V_tunnelling_factor_at_the_highest_saddle": [1.0, 1.0, 1.0, 1.0]}, "run_times": ["search over shapes, conformers and spins, with the learned potential OrbMol-v2, 2 runs (28 to 40 atoms): 175 to 339 s each on 16 vCPUs (AMD EPYC).", "ωB97X-D3(BJ) relaxations and vibrations, and single points in four functionals, in PySCF, 2 runs (28 to 40 atoms): 3,856 to 10,749 s each on 16 vCPUs (AMD EPYC).", "search over shapes, conformers and spins, with the learned potential OrbMol-v2, 2 runs (2 to 14 atoms): 7 to 27 s each on 4 vCPUs (AMD EPYC, Intel Xeon).", "ωB97X-D3(BJ) relaxations and vibrations, and single points in four functionals, in PySCF, 2 runs (2 to 14 atoms): 11 to 354 s each on 4 vCPUs (AMD EPYC).", "search for a reaction's path, with the learned potential OrbMol-v2, 2 runs (42 atoms): 3,643 to 6,595 s each on 16 vCPUs (AMD EPYC).", "ωB97X-D3(BJ) saddle search and vibrations, and single points in four functionals, in PySCF (42 atoms): 9,182 s on 32 vCPUs (AMD EPYC).", "ωB97X-D3(BJ) relaxation of a complex, its vibrations, and single points in four functionals, in PySCF (42 atoms): 15,780 s on 32 vCPUs (AMD EPYC)."]}